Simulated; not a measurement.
{"material": "I4₁md NbP(001) on R-3m SrCeN₂(10-14)", "family": "metals on semiconductors and insulators", "design": {"substrate": "SrCeN2", "film": "NbP", "fit": 1}, "method": "One abrupt interface between two stoichiometric slabs in vacuum, at 0 K, with the film strained to the substrate. The bulk runs that line the slabs up are on that build too, but HSE06's edges are from an earlier one, and keep the places that they have there against the middle of r²SCAN+rVV10's gap. Indices are on the axes of each space group's standard setting. Each crystal was relaxed beforehand in r²SCAN+rVV10 in VASP. The learned potential PET-MAD ranked its faces and endings, and with D3 chose the arrangement, and but for magnetic metals and some other magnets set the film's thinning and inner displacements and each slab's far face, which DFT holds as they are. On earlier builds of our DFT code (PAW, 480 eV, dipole correction), r²SCAN+rVV10 first relaxed up to 6 Å on each side of the interface, and the same atoms of each slab alone, for up to three pairs of endings. The reported pair is the one that then had the highest work of separation less the cost of its two cuts, which is the potential's less what the bare slabs gain in DFT. The (001) of NbP is cut with its metal outermost. Wherever its bare slab's outer plane isn't yet wholly of P, the method starts that slab again with its outer bilayer slid and turned over, so that each Nb lies over an atom of P in the next bilayer, and each P over one of Nb. The film is then joined to the substrate again. PET-MAD, with D3, tries 48 placings of the two relaxed slabs as rigid bodies, and r²SCAN+rVV10 relaxes the best. That cell ends 0.22 J/m² below the first, so it's reported, and its positions from the learned potential are that placing's. In the reported joined cell, NbP's outer plane is wholly of P. The other bare slab is the search's own, and may not be its lowest. Band edges are those of the unstrained bulk crystals in HSE06, plus any spin–orbit shift, lined up by the atoms' potentials in each slab's middle, and followed to the interface along any field there. The spin–orbit shifts of SrCeN₂ are from r²SCAN in VASP.", "check_against_measurements": {"summary": "The barriers were compared with published measurements on 249 pairs, whatever face was measured and with a pair's two barriers related by its measured gap, and were 0.45 eV off for electrons and 0.53 for holes (root mean square), with the largest misses on wide gaps. Their differences between two substrates under one metal beat predicting none, though for electrons only narrowly without the gaps of over 5 eV, but those between two metals on one substrate didn't: they were 0.44 eV off against 0.38, though 70% of those measured at 0.2 eV or more had the right sign. The works were compared with those of 62 pairs, mostly from liquid drops on ceramics or glass and then raised by 28% (the median by which the solid metals' calculated surface energies exceed their liquids' measured surface tensions), and were 0.76 J/m² too high on average, most of all on nitrides, SiC and diamond, and their differences were worse than predicting none (1.04 against 0.54 J/m²). The dipole is unchecked. Where two metals' barriers were calculated to differ by 0.65 eV or more, the measured difference was typically a third of that, so a ranking of metals is the calculation's, and may not hold in real contacts. The 25 electron barriers that were calculated at 0.6 eV or less, with 1.5 eV or more for holes, were 0.5 eV too low on average. About a fifth of the library was added after this comparison: most of its magnets, ordered alloys and semimetals, every crystal of over 24 atoms, and those with Pr, Nd or a noble gas. Eleven electron barriers with those metals, seven of them Cr's, were then 0.77 eV off, or 0.43 without Cr on BN, which was 2.2 eV too low. Three more were stopped unfinished.", "properties": {"electron barrier": {"bar": "missed, with an error in a change of substrate of 0.63 eV, against a bar of 0.40 and 1.31 for predicting no change", "least_change_taken_as_resolved": "0.65 eV"}, "hole barrier": {"bar": "missed, with an error in a change of substrate of 0.80 eV, against a bar of 0.40 and 1.71 for predicting no change", "least_change_taken_as_resolved": "0.8 eV"}}, "failed": {"a barrier's change between two metals on one substrate": "an error of 0.44 eV, against a bar of 0.40 and 0.38 for predicting no change", "work of separation": "an error in a change of 1.04 J/m², against a bar of 0.45 and 0.54 for predicting no change"}}, "known_limit": "Against measurements of liquid metals on crystals with a gap, this method's works of separation did worse than predicting no change. They are those of ideal, clean faces, and can be many times the measured ones, above all on diamond, SiC and nitrides. Our DFT code often warns that a k-mesh, which is shifted off Γ, lacks the crystal's symmetry. For 107 bulk crystals with that warning, the HSE06 gaps were within 0.1 eV of VASP's. Its effect on the slabs is untested.", "warnings": ["Nothing tests how far the two crystals would react in time, or whether this interface could be grown. Other faces, endings or oxygen contents can give very different values."], "caution": "Some of these results are doubtful; see the notes after them.", "substrate": {"formula": "SrCeN2", "space_group": "R-3m", "lattice_lengths_A": [3.631, 3.631, 17.903], "face": "(10-14)", "cells_in_the_ending": 1, "outer_planes_before_relaxing": "SrCeN₂, SrCeN₂ at 2.7 Å", "on_the_relaxed_bare_face": "each element's outermost atom lies at a depth of 0.0 Å for Sr, 0.1 Å for N and 0.1 Å for Ce", "hse06_gap_eV": 1.97, "r2scan_rvv10_gap_without_spin_orbit_coupling_eV": 1.42, "spin_orbit_coupling_included": true, "bare_ionisation_energy_eV": 3.57, "bare_electron_affinity_eV": 1.6}, "film": {"formula": "NbP", "space_group": "I4_1md", "lattice_lengths_A": [3.334, 3.334, 11.399], "face": "(001)", "cells_in_the_ending": 1, "outer_planes_before_relaxing": "Nb, P at 0.9 Å, Nb at 2.8 Å", "on_the_relaxed_bare_face": "each element's outermost atom lies at a depth of 0.0 Å for P and 0.9 Å for Nb", "note": "The lattice lengths are the unstrained crystal's, and the bare levels the strained film's.", "bare_work_function_eV": 4.61}, "fit": "5 cells of NbP(001) on 2 of SrCeN₂(10-14), with [120] along [1-210], in 53.0 Å² and 122 atoms; the film is strained by −2.2% and −2.6% in the plane and +2.3% along its normal", "values": {"electron_barrier_eV": 1.46, "hole_barrier_eV": 0.51, "work_of_separation_J_per_m2": 0.85, "shortest_distance_across_A": 3.01, "interface_dipole_eV": 1.55}, "standard_errors": {}, "definitions": {"electron_barrier_eV": "The substrate's conduction edge less the Fermi level.", "hole_barrier_eV": "The Fermi level less the substrate's valence edge.", "work_of_separation_J_per_m2": "The energy to part the interface into two relaxed slabs, with the film still strained.", "shortest_distance_across_A": "The shortest distance between an atom of the substrate and one of the film.", "interface_dipole_eV": "How far joining raises the film's levels against the substrate's, from where a common vacuum level puts them."}, "search": ["the learned potential PET-MAD, with D3's dispersion, relaxed 32 placings, and has a work of separation of 2.34 J/m² for the first joined cell, against its own bare slabs", "SrCeN₂ ends, before relaxing and in one cell of its face, in SrCeN₂, SrCeN₂ at 2.7 Å", "NbP ends, before relaxing and in one cell of its face, in Nb, P at 0.9 Å, Nb at 2.8 Å"], "other_endings": [], "bonding": "shortest distance across 3.01 Å (P–Ce, the film's atom first); contacts within 1.17 times their covalent radii and 0.7 Å of both atoms' shortest: P–Ce 5.7 per nm² at 3.01–3.33 Å, P–Sr 11.3 per nm² at 3.20–3.51 Å, Nb–Sr 1.9 per nm² at 3.59 Å", "structure": {"cell_A": [[7.263, 0.0, 0.0], [0.0, 7.294, 0.0], [0.0, 0.0, 50.4]], "symbols": "N Sr Ce N N Sr Ce N N Sr Ce N N Sr Ce N N Sr Ce N N Sr Ce N N Sr Ce N N Sr Ce N N Sr Ce N N Sr Ce N N Sr Ce N N Sr Ce N N Sr Ce N N Sr Ce N N Sr Ce N N Sr Ce N N Sr Ce N N Sr Ce N P Nb P Nb P Nb P Nb P Nb P Nb P Nb P Nb P Nb P Nb P Nb P Nb P Nb P Nb P Nb P Nb P Nb P Nb P Nb P Nb P Nb P Nb P Nb P Nb P Nb", "substrate_atoms": 72, "positions_from_the_learned_potential_A": [[1.81, 2.22, 7.4], [3.63, 0.12, 7.28], [3.64, 3.73, 7.44], [1.8, 5.39, 7.6], [3.64, 3.94, 9.74], [1.82, 1.91, 9.94], [1.81, 5.59, 9.9], [3.63, 7.19, 10.04], [1.82, 5.77, 12.34], [3.63, 3.74, 12.48], [3.63, 0.09, 12.48], [1.82, 1.71, 12.63], [3.63, 0.28, 14.91], [1.82, 5.55, 15.06], [1.82, 1.9, 15.06], [3.63, 3.52, 15.2], [1.82, 2.09, 17.48], [3.63, 0.06, 17.63], [3.63, 3.71, 17.63], [1.82, 5.32, 17.77], [3.63, 3.9, 20.06], [1.82, 1.87, 20.2], [1.82, 5.52, 20.2], [3.63, 7.13, 20.35], [1.82, 5.71, 22.63], [3.63, 3.68, 22.78], [3.63, 0.03, 22.78], [1.82, 1.65, 22.92], [3.63, 0.23, 25.22], [1.82, 5.5, 25.33], [1.82, 1.82, 25.36], [3.63, 3.47, 25.55], [1.82, 2.02, 27.68], [7.26, 0.0, 27.97], [0.0, 3.67, 27.83], [1.81, 5.18, 27.85], [5.44, 2.22, 7.4], [7.26, 0.12, 7.28], [0.01, 3.73, 7.44], [5.43, 5.39, 7.6], [0.01, 3.94, 9.74], [5.45, 1.91, 9.94], [5.45, 5.59, 9.9], [7.26, 7.19, 10.04], [5.45, 5.77, 12.34], [7.26, 3.74, 12.48], [7.26, 0.09, 12.48], [5.45, 1.71, 12.63], [7.26, 0.28, 14.91], [5.45, 5.55, 15.06], [5.45, 1.9, 15.06], [7.26, 3.52, 15.2], [5.45, 2.09, 17.48], [7.26, 0.06, 17.63], [7.26, 3.71, 17.63], [5.45, 5.32, 17.77], [7.26, 3.9, 20.06], [5.45, 1.87, 20.2], [5.45, 5.52, 20.2], [7.26, 7.13, 20.35], [5.45, 5.71, 22.63], [7.26, 3.68, 22.78], [7.26, 0.03, 22.78], [5.45, 1.65, 22.92], [0.0, 0.23, 25.22], [5.45, 5.5, 25.33], [5.45, 1.82, 25.36], [0.0, 3.47, 25.55], [5.45, 2.02, 27.68], [3.63, 0.0, 27.97], [3.63, 3.67, 27.83], [5.44, 5.18, 27.85], [6.55, 1.42, 43.12], [0.02, 3.61, 42.17], [5.1, 0.69, 40.22], [5.83, 2.88, 39.22], [5.83, 6.52, 37.31], [6.55, 1.42, 36.32], [0.02, 7.25, 34.41], [0.75, 2.14, 33.49], [6.56, 5.06, 30.74], [0.02, 7.25, 31.64], [5.1, 4.34, 43.12], [5.83, 6.53, 42.17], [3.65, 3.61, 40.22], [4.37, 5.79, 39.22], [4.37, 2.15, 37.31], [5.1, 4.33, 36.32], [5.83, 2.87, 34.41], [6.56, 5.06, 33.49], [5.1, 0.69, 30.74], [4.38, 5.79, 31.64], [2.2, 2.88, 43.12], [2.92, 5.07, 42.17], [0.74, 2.15, 40.22], [1.47, 4.33, 39.22], [1.47, 0.69, 37.31], [2.2, 2.87, 36.32], [2.92, 1.42, 34.41], [3.65, 3.6, 33.49], [0.75, 2.14, 30.74], [2.92, 1.42, 31.64], [0.74, 5.8, 43.12], [1.47, 0.69, 42.17], [6.55, 5.07, 40.22], [0.02, 7.25, 39.22], [0.02, 3.6, 37.31], [0.74, 5.79, 36.32], [1.47, 4.33, 34.41], [2.2, 6.52, 33.49], [2.2, 6.52, 30.74], [1.47, 4.33, 31.64], [3.65, 7.26, 43.12], [4.37, 2.15, 42.17], [2.19, 6.52, 40.22], [2.92, 1.42, 39.22], [2.92, 5.06, 37.31], [3.65, 7.25, 36.32], [4.38, 5.79, 34.41], [5.1, 0.69, 33.49], [3.65, 3.6, 30.74], [5.83, 2.87, 31.64]], "relaxed_positions_A": [[1.81, 2.22, 7.4], [3.63, 0.12, 7.28], [3.64, 3.73, 7.44], [1.8, 5.39, 7.6], [3.64, 3.94, 9.74], [1.82, 1.91, 9.94], [1.81, 5.59, 9.9], [3.63, 7.19, 10.04], [1.82, 5.77, 12.34], [3.63, 3.74, 12.48], [3.63, 0.09, 12.48], [1.82, 1.71, 12.63], [3.63, 0.28, 14.91], [1.82, 5.55, 15.06], [1.82, 1.9, 15.06], [3.63, 3.52, 15.2], [1.82, 2.09, 17.48], [3.63, 0.06, 17.63], [3.63, 3.71, 17.63], [1.82, 5.32, 17.77], [3.63, 3.9, 20.06], [1.82, 1.87, 20.2], [1.82, 5.52, 20.2], [3.63, 7.13, 20.35], [1.82, 5.71, 22.63], [3.63, 3.68, 22.78], [3.63, 0.03, 22.78], [1.82, 1.65, 22.92], [3.63, 0.22, 25.18], [1.8, 5.5, 25.34], [1.81, 1.81, 25.35], [3.63, 3.48, 25.51], [1.83, 1.98, 27.6], [7.27, 0.0, 28.11], [-0.01, 3.64, 27.86], [1.76, 5.14, 27.85], [5.44, 2.22, 7.4], [7.26, 0.12, 7.28], [0.01, 3.73, 7.44], [5.43, 5.39, 7.6], [0.01, 3.94, 9.74], [5.45, 1.91, 9.94], [5.45, 5.59, 9.9], [7.26, 7.19, 10.04], [5.45, 5.77, 12.34], [7.26, 3.74, 12.48], [7.26, 0.09, 12.48], [5.45, 1.71, 12.63], [7.26, 0.28, 14.91], [5.45, 5.55, 15.06], [5.45, 1.9, 15.06], [7.26, 3.52, 15.2], [5.45, 2.09, 17.48], [7.26, 0.06, 17.63], [7.26, 3.71, 17.63], [5.45, 5.32, 17.77], [7.26, 3.9, 20.06], [5.45, 1.87, 20.2], [5.45, 5.52, 20.2], [7.26, 7.13, 20.35], [5.45, 5.71, 22.63], [7.26, 3.68, 22.78], [7.26, 0.03, 22.78], [5.45, 1.65, 22.92], [-0.01, 0.21, 25.17], [5.46, 5.5, 25.33], [5.45, 1.81, 25.35], [-0.01, 3.47, 25.54], [5.46, 2.05, 27.63], [3.65, 0.01, 28.0], [3.62, 3.66, 27.8], [5.4, 5.21, 27.83], [6.56, 1.42, 43.14], [0.03, 3.61, 42.19], [5.11, 0.69, 40.24], [5.84, 2.88, 39.24], [5.84, 6.52, 37.33], [6.57, 1.42, 36.34], [0.03, 7.25, 34.44], [0.75, 2.15, 33.52], [6.57, 5.08, 30.75], [0.03, 7.25, 31.71], [5.11, 4.34, 43.14], [5.84, 6.53, 42.19], [3.66, 3.61, 40.24], [4.38, 5.8, 39.24], [4.39, 2.15, 37.33], [5.11, 4.33, 36.34], [5.83, 2.87, 34.43], [6.57, 5.06, 33.51], [5.13, 0.68, 30.76], [4.38, 5.79, 31.64], [2.21, 2.88, 43.14], [2.93, 5.07, 42.19], [0.75, 2.15, 40.24], [1.48, 4.34, 39.24], [1.48, 0.69, 37.33], [2.21, 2.88, 36.34], [2.93, 1.41, 34.43], [3.66, 3.61, 33.52], [0.75, 2.13, 30.74], [2.94, 1.41, 31.66], [0.75, 5.8, 43.14], [1.48, 0.69, 42.19], [6.56, 5.07, 40.24], [0.03, 7.25, 39.24], [0.03, 3.61, 37.33], [0.76, 5.79, 36.34], [1.48, 4.33, 34.43], [2.21, 6.52, 33.52], [2.18, 6.54, 30.75], [1.48, 4.33, 31.62], [3.66, 7.26, 43.14], [4.38, 2.15, 42.19], [2.21, 6.53, 40.24], [2.93, 1.42, 39.24], [2.93, 5.06, 37.33], [3.66, 7.25, 36.34], [4.39, 5.79, 34.43], [5.11, 0.69, 33.52], [3.67, 3.59, 30.81], [5.85, 2.89, 31.65]], "largest_force_eV_per_A": 0.043}, "notes_on_the_results": {"warnings": ["The joined cell has rearranged, moving an atom of Nb in NbP by 2.0 Å, and another search could end elsewhere.", "Alone, the slab of NbP has rearranged, moving an atom of Nb by 2.0 Å, much as in the joined cell. Its bare levels are that slab's, and the work is measured against it.", "The new slab is one more start, and not a search of the face's reconstructions, and the second joined cell is one more placing. A lower joined cell would have a higher work, and could have another line-up and dipole. The comparison with measurements had each search's own bare slabs and joined cell, so it doesn't test a work that is found this way."]}, "run_times": ["structure search with the learned potential PET-MAD and D3 (122 atoms): 142 s on 16 vCPUs (Intel Xeon).", "r²SCAN+rVV10 potentials and edges of a bulk crystal in our DFT code (4 atoms): 7 s on 16 vCPUs (AMD EPYC).", "HSE06 band edges of a bulk crystal in our DFT code (4 atoms): 21 s on 16 vCPUs (AMD EPYC).", "r²SCAN+rVV10 relaxation of a slab in our DFT code, 2 runs (72 to 122 atoms): 928 to 3,288 s each on 16 vCPUs (Intel Xeon).", "r²SCAN+rVV10 single point of a slab in our DFT code (122 atoms): 3,066 s on 60 vCPUs (Intel Xeon).", "r²SCAN+rVV10 single point of a slab in our DFT code (72 atoms): 1,399 s on 16 vCPUs (Intel Xeon).", "r²SCAN+rVV10 relaxation of a slab in our DFT code (50 atoms): 84 s on 16 vCPUs (Intel Xeon).", "r²SCAN+rVV10 single point of a slab in our DFT code (50 atoms): 79 s on 16 vCPUs (Intel Xeon).", "r²SCAN+rVV10 single point of a slab in our DFT code, 2 runs (122 atoms): 336 to 424 s each on 32 vCPUs (AMD EPYC, Intel Xeon).", "r²SCAN+rVV10 single point of a slab in our DFT code, 3 runs (50 to 72 atoms): 52 to 115 s each on 16 vCPUs (AMD EPYC, Intel Xeon).", "potentials and band edges of a bulk crystal in our DFT code, in r²SCAN+rVV10 (4 atoms): 5 s on 16 vCPUs (AMD EPYC).", "r²SCAN+rVV10 relaxation of a slab in our DFT code (50 atoms): 93 s on 8 vCPUs (AMD EPYC).", "search of a film's placings with the learned potential PET-MAD and D3 (122 atoms): 60 s on 16 vCPUs (AMD EPYC).", "r²SCAN+rVV10 relaxation of a slab in our DFT code (122 atoms): 195 s on 16 vCPUs (AMD EPYC).", "HSE06 band edges of SrCeN₂, at listed points and over the zone, in our DFT code (4 atoms): 12 s on 16 vCPUs (AMD EPYC)."]}